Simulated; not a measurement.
{"film": "amorphous In–Ga–Zn oxide (In:Ga:Zn = 3:1:2)", "defect": "one added F", "series": "Added F atoms in amorphous In–Ga–Zn oxide (In:Ga:Zn = 3:1:2), from site to site", "method": "Plane-wave PAW DFT in our DFT code, at the one k-point (¼, ¼, ¼) and at the film's own fixed lattice. r²SCAN found the structures, with the middle of a smooth cutoff at 330 eV in the searches and then at 540 eV. HSE06, DD-PBE0 and HISS are single points at those structures, at 510 eV. DD-PBE0 has 1/ε∞ = 0.26 of exact exchange, by the film's calculated ε∞, and HISS is a double range-separated hybrid. An even number of electrons was relaxed without spin, and then tested for a lower magnetic state in r²SCAN, but not in the hybrids. \"HSE06, relaxed\" is no single point, but has each structure converged again in HSE06. At each charge DFT relaxed starting structures about the site. Where a first round of those gave a form of the wanted sort, with an even number of electrons, a learned potential proposed more. The lowest form of that sort was taken, which needn't be the lowest in the cell. Where hops were searched, it then settled, step by step, into any lower minimum that it reaches with its charge kept, either over less than 0.2 eV or, if that minimum is no hop away, by a way no higher than its lowest hop. The film wasn't annealed about it. Only the ion F⁻ was searched, between the film's atoms or in the place of an O that it pushes out. The first starts lay within about 3.5 Å of the chosen O, and were followed wherever they relaxed to. A hop moves the defect by over 1.5 Å, or changes which anions are bonded to each other. It keeps its charge all the way, and in r²SCAN has a barrier back of at least 0.15 eV. Ways on which the charge leaves for a band weren't aimed at, and don't count. A move of under 2.5 Å counts only if the ion both loses a metal and gains one. Changing places with an O was hardly searched. A hop may only cross the void that it's in, and leaving that can take several times as much, so the lowest doesn't show how mobile it is. A hop's barrier is r²SCAN's highest saddle over the start, with no zero-point energy or correction for images. Where it has several, those within 0.1 eV of that one were tested too, and some lower ones, as where its prefactor is large. Its rate adds the waiting time over any of them that lengthens the wait by a quarter or more in some method. An untested one may still be the slowest. A rate is along that one way, and counts no time in any minimum but the start. A hop's end may fall further. A single hop may be undone, so these aren't the activation energies of diffusion. Climbing-image nudged elastic bands (NEBs) ran towards the likeliest neighbouring minima. A saddle was sought at each hump, and any that converged was relaxed down both sides, until saddles, or NEBs with no hump, joined the two ends, or a few rounds had run. The lowest hops found are given, with each sort of end in turn. Rates are from harmonic transition-state theory with quantum modes and no thermal expansion, times Skodje and Truhlar's tunnelling factor for a parabolic barrier. A prefactor is one saddle's rate divided by exp(−barrier/kT), so it includes the zero-point energy, which the barrier leaves out. Every method's rate has r²SCAN's prefactor, in which any other mode within 15 cm⁻¹ of zero counts as 15. The modes are the whole cell's, at the lower cutoff. Structures and charges are r²SCAN's. A way that was still unjoined after a few rounds of NEBs was dropped, unless those put it under every joined hop, in which case more were run. In, Ga and Zn count as bonded to O, F or N within 2.65, 2.35 and 2.5 Å, and to Cl within 0.35 more. Two anions are bonded within 2.1 Å, or 2.3 with Cl. A metal's count of O leaves out an added O₂. Its bond to O is broken or made if it passes that length by 0.15 Å on both sides.", "film's_making": "The film is modelled by 7 cubic, periodic and stoichiometric cells of 168 atoms, with no surface and no hydrogen of their own. A learned potential cooled each from a melt, at 10 K/ps from 1,900 to 700 K, at no pressure. 1 more of this film's cells was dropped for beginning to crystallise. r²SCAN relaxed the cells to zero pressure, though a cube keeps a shear stress of about 1 GPa, and aged them: it put a vacancy (neutral, and +2) or a proton at each O, or a hydride beside each metal atom, relaxed, undid that and relaxed again, and kept any form that was over 0.04 eV lower with no O–O or metal–metal bond. A wider search can still find lower ones. A sputtered or ALD film isn't made so, and its structure may differ.", "known_errors": "At 14 sites of seven such defects in two compositions, r²SCAN's search was repeated with about twice the starts and paths. Two, of F and Cl in an O's place, found lower starts and hadn't ended. Of the others' 14 lowest barriers, eight stayed within 0.05 eV, and six fell, by 3 to 23%, so a lower hop is often missed. Converged again in cells four times as large, in r²SCAN at the lower cutoff, 13 barriers moved by 0.06 eV (root mean square; 4% of their mean), and one of them by about 20%. Another, which moves 26 atoms, didn't converge there. At the same structures, 94 r²SCAN barriers, none of them O₂'s, differed in VASP by 0.05 eV (root mean square; 4% of their mean), and the oxide ion's by 9%. Against the RPA at the same structures, 131 barriers of F, Cl, N₂ and the oxide ion differed by 8% in r²SCAN, 4% in HSE06, 5% in DD-PBE0 and 14% in HISS (root mean squares, over their mean of 1.3 eV). These defects' prefactors weren't tested, and nor was the harmonic approximation.", "lab_check": "We know of no measured barrier or rate that is surely this defect's, so these values are unchecked.", "cell": {"atoms": "In36 Ga12 Zn24 O96", "side_Å": 13.01, "film's_density_g/cm³": 6.19}, "site": "cell 5, site 82, an O that was chosen at random, apart from its cell's others", "charges": [{"charge": "−1", "start": {"it_is": "a fluoride ion", "its_anions": [{"atom": "F", "its_metals_(and_how_many_O_each_has)": "Ga at 1.83 Å (3 O), In at 2.24 Å (5 O)", "Bader_charge_e": -0.79}]}, "search": "21 relaxations at neighbouring places, 15 NEBs and 16 saddles, some of which may be the same", "hops": [{"hop": "F moves to another place", "its_move_Å": 2.58, "its_metals": {"kept": "none", "lost": "InGa", "gained": "In3"}, "saddles_on_the_way": 1, "film's_change": {"furthest_move": "F by 2.58 Å", "move_over_0.5_Å": "1 F and 4 O", "bonds_broken": "3 In–O and 1 Zn–O", "bonds_made": "2 In–O and 1 Ga–O"}, "saddle": {"its_unstable_mode_moves_most": "F", "its_anions": [{"atom": "F", "its_metals_(and_how_many_O_each_has)": "Ga at 1.98 Å (4 O), In at 2.22 Å (6 O)", "Bader_charge_e": -0.81}], "atoms_within_3.5_Å_of_the_moving_F_xyz": "F 0.00 0.00 0.00; Ga -1.05 -1.68 0.14; In 1.50 1.26 -1.03; O -0.81 -1.26 2.09; O -1.59 -1.18 -1.64; O -0.30 2.53 -0.40; In -1.63 1.44 -1.53; O 0.53 -2.64 0.11; O 0.17 0.91 -2.67; O 2.85 -0.12 0.02; Zn 0.02 -1.07 -2.80; O 0.68 1.63 2.59; In 1.48 -2.38 1.90; In 2.67 0.85 1.95; O 1.94 -1.58 -2.34; In -1.00 0.48 3.26; O 2.47 2.43 0.51", "imaginary_wavenumber_cm⁻¹": 83}, "end": {"it_is": "a fluoride ion", "its_anions": [{"atom": "F", "its_metals_(and_how_many_O_each_has)": "In at 2.18 Å (6 O), In at 2.32 Å (6 O), In at 2.59 Å (4 O)", "Bader_charge_e": -0.81}]}, "end_over_the_start_eV": {"r²SCAN": 0.64, "HSE06": 0.68, "DD-PBE0": 0.68, "HISS": 0.69}, "barrier_eV": {"r²SCAN": 0.87, "HSE06": 0.94, "DD-PBE0": 0.95, "HISS": 1.04, "HSE06, relaxed": 0.93}, "barrier's_range_across_methods": {"eV": 0.16, "percent_of_their_mean": 17}, "zero-point_change_eV": -0.04, "rates": {"100 °C": {"prefactor_THz": 120.0, "log10_of_the_rate_per_second": {"r²SCAN": 2.3, "HSE06": 1.4, "DD-PBE0": 1.3, "HISS": 0.1, "HSE06, relaxed": 1.5}, "range_in_decades": 2.2}, "250 °C": {"prefactor_THz": 120.0, "log10_of_the_rate_per_second": {"r²SCAN": 5.6, "HSE06": 5.0, "DD-PBE0": 5.0, "HISS": 4.1, "HSE06, relaxed": 5.1}, "range_in_decades": 1.6}, "400 °C": {"prefactor_THz": 110.0, "log10_of_the_rate_per_second": {"r²SCAN": 7.5, "HSE06": 7.0, "DD-PBE0": 7.0, "HISS": 6.3, "HSE06, relaxed": 7.1}, "range_in_decades": 1.2}}, "notes": ["At the end, relaxing in HSE06 led to another structure, with a move of 0.6 Å, so that has no value."]}, {"hop": "F moves to another place", "its_move_Å": 2.21, "its_metals": {"kept": "none", "lost": "InGa", "gained": "In2Zn"}, "saddles_on_the_way": 1, "film's_change": {"furthest_move": "F by 2.21 Å", "move_over_0.5_Å": "1 F, 3 O, 1 In and 1 Ga", "bonds_broken": "4 In–O and 1 Zn–O", "bonds_made": "3 In–O and 1 Ga–O"}, "saddle": {"its_unstable_mode_moves_most": "F", "its_anions": [{"atom": "F", "its_metals_(and_how_many_O_each_has)": "Zn at 2.11 Å (3 O), In at 2.23 Å (5 O)", "Bader_charge_e": -0.81}], "atoms_within_3.5_Å_of_the_moving_F_xyz": "F 0.00 0.00 0.00; Zn -1.33 1.59 -0.38; In 1.26 -0.03 1.84; O -1.39 0.62 -1.99; O -0.31 1.36 2.14; O 1.71 -1.86 0.73; O -1.91 -1.88 0.56; In -1.88 -0.13 2.01; Zn -2.25 -1.07 -1.25; Ga 1.28 -2.34 -1.10; Zn -0.17 -2.65 1.26; O 2.10 1.44 -1.57; In 0.66 0.71 -2.89; O -0.30 -1.38 2.81; O 0.98 -1.47 -2.69; O -2.94 1.27 0.82; O 3.04 1.01 1.24", "imaginary_wavenumber_cm⁻¹": 67}, "end": {"it_is": "a fluoride ion", "its_anions": [{"atom": "F", "its_metals_(and_how_many_O_each_has)": "Zn at 2.10 Å (3 O), In at 2.22 Å (5 O), In at 2.39 Å (6 O)", "Bader_charge_e": -0.81}]}, "end_over_the_start_eV": {"r²SCAN": 1.01, "HSE06": 1.07, "DD-PBE0": 1.07, "HISS": 1.14, "HSE06, relaxed": 1.06}, "barrier_eV": {"r²SCAN": 1.23, "HSE06": 1.26, "DD-PBE0": 1.27, "HISS": 1.35, "HSE06, relaxed": 1.26}, "barrier's_range_across_methods": {"eV": 0.12, "percent_of_their_mean": 9}, "zero-point_change_eV": -0.02, "rates": {"100 °C": {"prefactor_THz": 31.0, "log10_of_the_rate_per_second": {"r²SCAN": -3.1, "HSE06": -3.6, "DD-PBE0": -3.7, "HISS": -4.7, "HSE06, relaxed": -3.5}, "range_in_decades": 1.6}, "250 °C": {"prefactor_THz": 31.0, "log10_of_the_rate_per_second": {"r²SCAN": 1.7, "HSE06": 1.3, "DD-PBE0": 1.3, "HISS": 0.5, "HSE06, relaxed": 1.4}, "range_in_decades": 1.2}, "400 °C": {"prefactor_THz": 32.0, "log10_of_the_rate_per_second": {"r²SCAN": 4.3, "HSE06": 4.0, "DD-PBE0": 4.0, "HISS": 3.4, "HSE06, relaxed": 4.1}, "range_in_decades": 0.9}}}], "barriers_of_the_other_hops_that_were_found,_in_r²SCAN_at_the_lower_cutoff_eV": [1.64, 1.76]}], "note_on_the_runs": "A run of rough relaxations has up to four, with the time of all and the steps of the longest.", "run_times": ["rough r²SCAN relaxations of a search, in our DFT code, 6 runs (169 atoms): 83 to 2,289 s each on 4 vCPUs (AMD EPYC, Intel Xeon).", "rough r²SCAN bands, with their saddles and descents, in our DFT code, 15 runs (169 atoms): 580 to 3,811 s each on 4 vCPUs (AMD EPYC, AMD EPYC 9755, Intel Xeon).", "r²SCAN saddle search and single point, in our DFT code, 2 runs (169 atoms): 349 to 423 s each on 8 vCPUs (AMD EPYC 9755).", "single points in HSE06, DD-PBE0, HISS, with the search for lower states, in our DFT code, 3 runs (169 atoms): 44 to 53 s each on one H100.", "HSE06 saddle search and single point, in our DFT code, 2 runs (169 atoms): 29 to 30 s each on one H100.", "r²SCAN relaxation and single point, in our DFT code, 2 runs (169 atoms): 332 to 370 s each on 8 vCPUs (AMD EPYC 9755).", "HSE06 relaxation and single point, in our DFT code, 2 runs (169 atoms): 25 to 27 s each on one H100.", "the whole cell's rough r²SCAN force constants, by finite differences, in our DFT code, 3 runs (169 atoms): 229 to 263 s each on one H100.", "single points in HSE06, DD-PBE0, HISS, with the search for lower states, in our DFT code (169 atoms): 992 s on 16 vCPUs (AMD EPYC)."]}